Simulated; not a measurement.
{"reaction": "Ni(CH2CHCH2)2 + SiH4 → Ni(CH2CHCH2)(SiH3) + CH3CHCH2", "what": "Silylation in the gas: the SiH3 of SiH4 takes the place of CH2CHCH2 on Ni, and that leaves with its H.", "abbreviations": {"CH2CHCH2": "allyl"}, "about": "One reaction of two uncharged molecules in the gas. The first is a precursor for atomic layer or chemical vapour deposition, a fragment of one or the product of its earlier exchanges, and the other a co-reactant, etchant, by-product or radical that it may meet. Such reactions run where doses overlap, and are only analogues of those on a surface. The reaction was listed by rule, so the same pair may react faster in another way, and its molecules may never have been made. Each is taken as a monomer, though some, such as BH3 and many of Al's, dimerise. Formulas show which atoms are joined, and no multiple bonds.", "method": {"program": "PySCF 2.15.1, in Gaussian basis sets with density fitting. Elements beyond Kr have scalar-relativistic core potentials, and lighter ones no relativity.", "search": "The learned potential OrbMol-v2 searched each molecule's shapes, conformers and spins. It sought the path from random guesses with the bonds half made, and by drawing the free molecules together, and followed each saddle down on both sides. Isomers of one complex are taken to interconvert freely.", "structures": "The lowest few forms of each molecule and the lowest path's saddles were relaxed in ωB97X-D3(BJ), in def2-TZVP with def2-SVP on C and H. So were that path's intermediates, and the reactants' complex and the deepest one where the potential binds them by over 34 kJ/mol, in one whole spin. That functional also gave the harmonic vibrations (by finite differences), the dipoles, the Mayer bond orders and the Hirshfeld charges, whose free atoms are spherical, spin-restricted Hartree–Fock ones.", "energies": "Single points on those structures in def2-TZVPD, with no counterpoise correction. ωB97M-V is the main method, and each molecule has the spin that is lowest in it. Open shells are unrestricted, and so is a singlet saddle, pair's complex or molecule with a partly filled d shell, where ωB97X-D3(BJ) finds that lower. Those states were tested for stability only in that functional, from which the others start. The d⁰ molecules of Cr, Ru and Os were tested too, unless a doubt says otherwise, but are taken as open shells only where all four functionals prefer that by 8 kJ/mol or more, since exact exchange favours it. Other singlet molecules are restricted and untested. r²SCAN has no exact exchange, and usually puts barriers too low. Spin–orbit coupling is left out, but for the levels of free O, OH and halogen atoms, which are from separate first-order PBE0 runs in our DFT code.", "CCSD(T)": "On restricted Hartree–Fock orbitals with a frozen core, in def2-TZVPP, plus MP2's change on going to def2-QZVPP. It isn't extrapolated to a complete basis. Transition metals' outer s and p shells, and the d shells of Ga to Br and In to I, are correlated in these valence bases with no counterpoise correction, which overbinds their saddles and complexes (by up to 26 kJ/mol, or 39%, in a few tests in MP2).", "thermal_terms": "Ideal gases at 1 bar, of rigid rotors with unscaled harmonic vibrations, each in one conformer. The entropy of modes under about 100 cm⁻¹ is damped by Grimme's formula. All the methods share these terms.", "rates": "Transition-state theory from the free reactants over each saddle, with Eckart's tunnelling. That is in series with their meeting, as hard spheres 5 Å across, and with the products' parting, by detailed balance with such a meeting (or for a single product, with its falling apart at kT/h). They're forward rates, in the limit of high pressure, with any complex in a steady state. An error of 10 kJ/mol changes one eightfold at 300 °C. The shared entropies' error can be tenfold too, and isn't in the spread."}, "known_errors": ["Against measurements on small molecules, ωB97M-V missed three of our five marks. Its reaction enthalpies are off by 7 kJ/mol on average (8%) in 27 cases with no transition metal, which passed, and by 20 (24%) in 14 with one, which missed. Its 16 rates of abstraction are off threefold on average, which passed. Its 12 other rates are off twentyfold, and their changes between like cases by 106%, which missed. The worst are its only two of transition metals: Ti(NMe2)4 with NH3 is ten million times too slow, for no known reason, and Fe(CO)4 with H2, which changes spin, 20,000 times too fast. Its 20 activation energies are off by 7 kJ/mol (42%), which missed. In that order CCSD(T), which lacks that Ti case, is off by 6%, 16%, elevenfold, eightfold and 21%. Four more cases have no calculated rate. Nearly all the rates are of silanes and germanes, and none is of Mo, W, Ru, Rh or Ir, nor of an exchange between centres, a silylation, an addition to an oxo or a transfer of O.", "In 47 random cases with a rate, most of them small, a separate search from other random starts gave one over ten times higher in 1 (2%), by 300,000 times, and over ten times lower in 2.", "DFT refines only the potential's lowest saddle for a stage, unless that fails. "], "molecules": {"Ni(CH2CHCH2)2": {"spin": "singlet", "reacting_bonds": ["Ni–C 1.97 Å, order 0.49; summed over that group's 3 donor atoms, 1.75"], "charges_e": ["Ni +0.10"], "dipole_D": 0.0, "symmetry_number": 2}, "SiH4": {"spin": "singlet", "reacting_bonds": ["H–Si 1.48 Å, order 0.96"], "dipole_D": 0.0, "symmetry_number": 12}, "Ni(CH2CHCH2)(SiH3)": {"search": "This form is from a further search, which started from a like molecule's form. It's 14 kJ/mol under the first search's in ωB97M-V, from which the path was sought.", "spin": "singlet", "reacting_bonds": ["Ni–Si 2.10 Å, order 0.93"], "charges_e": ["Ni -0.01"], "dipole_D": 1.17, "symmetry_number": 1}, "CH3CHCH2": {"spin": "singlet", "reacting_bonds": ["H–C 1.10 Å, order 0.96"], "dipole_D": 0.39, "symmetry_number": 1}}, "reaction_enthalpy_at_298_K_kJ_mol": {"ωB97M-V": 77.9, "PW6B95-D3(BJ)": 76.7, "PBE0-D3(BJ)": 76.9, "r²SCAN-D4": 84.0, "CCSD(T)": 89.5, "range": "12.8 kJ/mol, 16% of their mean size", "signs": "agree"}, "of_which_zero_point_kJ_mol": 4.2, "reaction_entropy_at_298_K_J_mol_K": 56.4, "ωB97M-V_reaction_free_energy_at_1_bar_kJ_mol": {"100 °C": 56.8, "200 °C": 51.3, "300 °C": 45.8, "400 °C": 40.3}, "paths": [{"whole_spin": "singlet", "tries": 160, "path": "The lowest found. A lower one may exist.", "stages": [{"saddle_between": "the reactants' complex and the products' complex, by descents in DFT", "imaginary_mode_cm-1": "712i", "enthalpy_over_the_free_reactants_at_298_K_kJ_mol": {"ωB97M-V": 59.9, "PW6B95-D3(BJ)": 68.7, "PBE0-D3(BJ)": 53.7, "r²SCAN-D4": 34.3, "CCSD(T)": 54.4, "range": "34.4 kJ/mol, 63% of their mean size", "signs": "agree"}, "of_which_zero_point_kJ_mol": 5.7, "entropy_at_298_K_J_mol_K": -136.3, "parting": ["Ni–C 2.00 Å, order 0.64; summed over that group's 3 donor atoms, 1.52", "H–Si 2.30 Å, order 0.15"], "forming": ["Ni–Si 2.21 Å, order 0.71", "H–C 1.76 Å, order 0.29"], "other_bonds_between_the_two": ["Ni–H 1.48 Å, order 0.56", "C–Si 2.55 Å, order 0.33"], "charge_on_the_first_reactants_atoms_e": 0.1, "structure_Å": "Ni 0.00 0.00 0.00; C -0.13 1.78 -0.89; H 0.68 1.94 -1.61; H -1.10 2.17 -1.22; C 0.19 1.93 0.52; H -0.61 2.25 1.20; C 1.35 1.40 1.04; H 2.25 1.29 0.43; H 1.50 1.37 2.13; C -2.01 -0.49 0.81; H -2.64 0.23 1.34; H -2.41 -0.91 -0.12; C -0.93 -1.08 1.44; H -0.67 -0.76 2.45; C 0.02 -1.87 0.68; H 0.87 -2.28 1.24; H -0.38 -2.56 -0.07; Si 1.64 -1.00 -1.09; H 2.76 -1.49 -0.23; H 1.28 -2.13 -1.98; H 2.28 0.04 -1.96; H -0.34 0.13 -1.44"}], "lowest_complexes_found": [{"what": "the products' complex", "enthalpy_over_the_free_reactants_at_298_K_kJ_mol": {"ωB97M-V": -55.8, "PW6B95-D3(BJ)": -49.4, "PBE0-D3(BJ)": -65.2, "r²SCAN-D4": -63.6, "range": "15.8 kJ/mol, 27% of their mean size", "signs": "agree"}, "entropy_at_298_K_J_mol_K": -128.0, "parting": ["Ni–C 2.00 Å, order 0.62; summed over that group's 3 donor atoms, 1.22", "H–Si 4.25 Å, order 0.00"], "forming": ["Ni–Si 2.24 Å, order 0.72", "H–C 1.10 Å, order 0.96"], "other_bonds_between_the_two": ["C–Si 2.60 Å, order 0.30", "C–Si 2.77 Å, order 0.20"], "charge_on_the_first_reactants_atoms_e": 0.06}]}], "rates": {"°C": [100, 200, 300, 400], "log10_rate_constant_cm3_per_molecule_and_s": {"ωB97M-V": [-21.9, -20.0, -18.7, -17.8], "PW6B95-D3(BJ)": [-23.2, -21.0, -19.5, -18.5], "PBE0-D3(BJ)": [-21.1, -19.3, -18.1, -17.3], "r²SCAN-D4": [-18.6, -17.2, -16.4, -15.8], "CCSD(T)": [-21.2, -19.4, -18.2, -17.3], "range": [4.6, 3.8, 3.1, 2.7]}, "ωB97M-V_log10_chance_per_collision": [-12.6, -10.7, -9.4, -8.5], "ωB97M-V_limited_at_300_°C_by": "a saddle", "ωB97M-V_tunnelling_factor_at_the_highest_saddle": [1.0, 1.0, 1.0, 1.0]}, "doubts": ["Some of these results are doubtful; see the notes after them."], "notes_on_the_results": {"doubts": ["CCSD(T) is unsure for Ni(CH2CHCH2)2, whose T1 diagnostic is 0.046.", "CCSD(T) is unsure for Ni(CH2CHCH2)(SiH3), whose T1 diagnostic is 0.055.", "In the product an atom bridges the metal and a Si (Si–H 1.69 Å, order 0.55), which its formula doesn't show."]}, "run_times": ["search over shapes, conformers and spins, with the learned potential OrbMol-v2, 4 runs (5 to 17 atoms): 13 to 80 s each on 4 vCPUs (AMD EPYC, Intel Xeon).", "ωB97X-D3(BJ) relaxations and vibrations, and single points in four functionals, in PySCF, 2 runs (13 to 17 atoms): 743 to 787 s each on 8 vCPUs (AMD EPYC, Intel Xeon).", "ωB97X-D3(BJ) relaxations and vibrations, and single points in four functionals, in PySCF, 2 runs (5 to 9 atoms): 24 to 117 s each on 4 vCPUs (AMD EPYC).", "search for a reaction's path, with the learned potential OrbMol-v2, 2 runs (22 atoms): 442 to 907 s each on 16 vCPUs (AMD EPYC, Intel Xeon).", "ωB97X-D3(BJ) saddle search and vibrations, and single points in four functionals, in PySCF (22 atoms): 3,150 s on 8 vCPUs (AMD EPYC).", "ωB97X-D3(BJ) relaxation of a complex, its vibrations, and single points in four functionals, in PySCF (22 atoms): 1,698 s on 8 vCPUs (AMD EPYC).", "CCSD(T) in a triple-zeta basis, and MP2 in that and a quadruple-zeta one, in PySCF, 2 runs (17 to 22 atoms): 2,393 to 10,452 s each on 32 vCPUs (AMD EPYC).", "CCSD(T) in a triple-zeta basis, and MP2 in that and a quadruple-zeta one, in PySCF, 2 runs (5 to 9 atoms): 38 to 78 s each on 4 vCPUs (AMD EPYC, Intel Xeon).", "ωB97X-D3(BJ) relaxations and vibrations, and single points in four functionals, in PySCF (13 atoms): 292 s on 16 vCPUs (Intel Xeon).", "CCSD(T) in a triple-zeta basis, and MP2 in that and a quadruple-zeta one, in PySCF (13 atoms): 1,294 s on 16 vCPUs (Intel Xeon)."]}